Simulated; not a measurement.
{"material": "Fm-3m Au(100) on I4₁/amd ZrSiO₄(110)", "family": "metals on semiconductors and insulators", "design": {"substrate": "ZrSiO4", "film": "Au", "fit": 1}, "method": "One abrupt interface between two stoichiometric slabs in vacuum, at 0 K, with the film strained to the substrate. Indices are on the axes of each space group's standard setting. Each crystal was relaxed beforehand in r²SCAN+rVV10 in VASP. The learned potential PET-MAD ranked its faces and endings, and with D3 chose the arrangement, and but for magnetic metals and some other magnets set the film's thinning and inner displacements and each slab's far face, which DFT holds as they are. r²SCAN+rVV10 in our DFT code (PAW, 480 eV, dipole correction) relaxed up to 6 Å on each side of the interface, and the same atoms of each slab alone, for up to three pairs of endings. The values are those of the pair with the highest work of separation less the cost of its two cuts, which is the potential's less what the bare slabs gain in DFT. Band edges are those of the unstrained bulk crystals in HSE06, plus any spin–orbit shift from r²SCAN in VASP, lined up by the atoms' potentials in each slab's middle, and followed to the interface along any field there.", "check_against_measurements": {"summary": "The barriers were compared with published measurements on 249 pairs, whatever face was measured and with a pair's two barriers related by its measured gap, and were 0.45 eV off for electrons and 0.53 for holes (root mean square), with the largest misses on wide gaps. Their differences between two substrates under one metal beat predicting none, though for electrons only narrowly without the gaps of over 5 eV, but those between two metals on one substrate didn't: they were 0.44 eV off against 0.38, though 70% of those measured at 0.2 eV or more had the right sign. The works were compared with those of 62 pairs, mostly from liquid drops on ceramics or glass and then raised by 28% (the median by which the solid metals' calculated surface energies exceed their liquids' measured surface tensions), and were 0.76 J/m² too high on average, most of all on nitrides, SiC and diamond, and their differences were worse than predicting none (1.04 against 0.54 J/m²). The dipole is unchecked. Where two metals' barriers were calculated to differ by 0.65 eV or more, the measured difference was typically a third of that, so a ranking of metals is the calculation's, and may not hold in real contacts. The 25 electron barriers that were calculated at 0.6 eV or less, with 1.5 eV or more for holes, were 0.5 eV too low on average. About a fifth of the library was added after this comparison: most of its magnets, ordered alloys and semimetals, every crystal of over 24 atoms, and those with Pr, Nd or a noble gas. Eleven electron barriers with those metals, seven of them Cr's, were then 0.77 eV off, or 0.43 without Cr on BN, which was 2.2 eV too low. Three more were stopped unfinished.", "properties": {"electron barrier": {"bar": "missed, with an error in a change of substrate of 0.63 eV, against a bar of 0.40 and 1.31 for predicting no change", "least_change_taken_as_resolved": "0.65 eV"}, "hole barrier": {"bar": "missed, with an error in a change of substrate of 0.80 eV, against a bar of 0.40 and 1.71 for predicting no change", "least_change_taken_as_resolved": "0.8 eV"}}, "failed": {"a barrier's change between two metals on one substrate": "an error of 0.44 eV, against a bar of 0.40 and 0.38 for predicting no change", "work of separation": "an error in a change of 1.04 J/m², against a bar of 0.45 and 0.54 for predicting no change"}}, "warnings": ["Nothing tests how far the two crystals would react in time, or whether this interface could be grown. Other faces, endings or oxygen contents can give very different values."], "caution": "Some of these results are doubtful; see the notes after them.", "substrate": {"formula": "ZrSiO4", "space_group": "I4_1/amd", "lattice_lengths_A": [6.605, 6.605, 5.99], "face": "(110)", "cells_in_the_ending": 1, "outer_planes_before_relaxing": "O₂, ZrSi at 0.9 Å, O₂ at 1.7 Å, O₂ at 2.3 Å", "on_the_relaxed_bare_face": "each element's outermost atom lies at a depth of 0.0 Å for O, 0.8 Å for Si and 1.0 Å for Zr", "hse06_gap_eV": 6.49, "r2scan_rvv10_gap_without_spin_orbit_coupling_eV": 5.27, "spin_orbit_coupling_included": true, "bare_ionisation_energy_eV": 9.27, "bare_electron_affinity_eV": 2.78}, "film": {"formula": "Au", "space_group": "Fm-3m", "lattice_lengths_A": [4.112, 4.112, 4.112], "face": "(100)", "cells_in_the_ending": 1, "outer_planes_before_relaxing": "Au, Au at 2.1 Å", "note": "The lattice lengths are the unstrained crystal's, and the bare levels the strained film's.", "bare_work_function_eV": 5.14}, "fit": "10 cells of Au(100) on 3 of ZrSiO₄(110), with [01-1] along [001], in 83.9 Å² and 204 atoms; the film is strained by +3.0% and −3.6% in the plane and +0.2% along its normal", "values": {"electron_barrier_eV": 1.99, "hole_barrier_eV": 4.5, "work_of_separation_J_per_m2": 0.49, "shortest_distance_across_A": 2.37, "interface_dipole_eV": 0.37}, "standard_errors": {}, "definitions": {"electron_barrier_eV": "The substrate's conduction edge less the Fermi level.", "hole_barrier_eV": "The Fermi level less the substrate's valence edge.", "work_of_separation_J_per_m2": "The energy to part the interface into two relaxed slabs, with the film still strained.", "shortest_distance_across_A": "The shortest distance between an atom of the substrate and one of the film.", "interface_dipole_eV": "How far joining raises the film's levels against the substrate's, from where a common vacuum level puts them."}, "search": ["the learned potential PET-MAD, with D3's dispersion, relaxed 32 placings, and has a work of separation of 0.56 J/m² for this one", "ZrSiO₄ ends, before relaxing and in one cell of its face, in O₂, ZrSi at 0.9 Å, O₂ at 1.7 Å, O₂ at 2.3 Å"], "other_endings": [], "bonding": "shortest distance across 2.37 Å (Au–O, the film's atom first); contacts within 1.17 times their covalent radii and 0.7 Å of both atoms' shortest: Au–Zr 2.4 per nm² at 3.27–3.30 Å", "structure": {"cell_A": [[3.233, 5.042, 0.0], [-13.412, 5.042, 0.0], [0.0, 0.0, 44.8]], "symbols": "O O Zr Si O O O O Zr Si O O O O Zr Si O O O O Zr Si O O O O Zr Si O O O O Zr Si O O O O Zr Si O O O O Zr Si O O O O Zr Si O O O O Zr Si O O O O Zr Si O O O O Zr Si O O O O Zr Si O O O O Zr Si O O O O Zr Si O O O O Zr Si O O O O Zr Si O O O O Zr Si O O O O Zr Si O O O O Zr Si O O O O Zr Si O O O O Zr Si O O O O Zr Si O O O O Zr Si O O Au Au Au Au Au Au Au Au Au Au Au Au Au Au Au Au Au Au Au Au Au Au Au Au Au Au Au Au Au Au Au Au Au Au Au Au Au Au Au Au Au Au Au Au Au Au Au Au Au Au Au Au Au Au Au Au Au Au Au Au", "substrate_atoms": 144, "positions_from_the_learned_potential_A": [[-3.67, 6.14, 7.06], [-8.81, 8.98, 7.04], [-10.64, 5.04, 8.09], [-9.02, 7.56, 7.85], [-4.83, 7.28, 8.79], [-7.68, 7.86, 8.8], [-6.54, 5.46, 9.49], [-9.19, 4.63, 9.5], [-6.25, 7.56, 10.32], [-0.0, 0.0, 10.34], [-8.0, 6.4, 11.2], [-7.72, 3.68, 11.2], [-7.27, 8.72, 11.8], [-5.23, 6.41, 11.8], [-9.02, 7.56, 12.66], [-10.64, 5.04, 12.66], [-11.94, 4.6, 13.53], [-3.79, 5.48, 13.53], [-4.94, 8.0, 14.14], [-7.55, 7.12, 14.14], [-13.41, 5.04, 15.0], [-6.25, 7.56, 15.0], [-9.63, 3.89, 15.86], [-6.1, 6.2, 15.86], [-3.33, 6.2, 16.47], [-9.17, 8.93, 16.47], [-5.09, 5.04, 17.34], [-9.02, 7.56, 17.34], [-4.78, 7.12, 18.2], [-7.72, 8.0, 18.2], [-6.56, 5.48, 18.81], [-9.17, 4.6, 18.81], [-6.25, 7.56, 19.67], [-13.41, 5.04, 19.67], [-8.0, 6.4, 20.56], [-7.73, 3.68, 20.55], [-7.26, 8.71, 21.19], [-5.23, 6.41, 21.16], [-9.03, 7.56, 22.01], [-10.64, 5.04, 22.03], [-11.97, 4.62, 22.88], [-3.79, 5.47, 22.89], [-4.91, 7.94, 23.51], [-7.61, 7.2, 23.57], [-7.86, 5.05, 24.28], [-6.23, 7.53, 24.42], [-9.41, 3.91, 25.23], [-6.22, 6.08, 25.17], [-9.22, 6.14, 7.06], [-0.95, 3.94, 7.04], [0.46, 5.04, 8.09], [-1.16, 2.52, 7.85], [-10.37, 7.28, 8.79], [0.18, 2.82, 8.8], [-12.09, 5.46, 9.49], [1.9, 4.63, 9.5], [1.62, 2.52, 10.32], [-2.32, 5.04, 10.34], [-0.14, 1.36, 11.2], [-10.04, 8.72, 11.2], [0.6, 3.68, 11.8], [-10.78, 6.41, 11.8], [-1.16, 2.52, 12.66], [0.46, 5.04, 12.66], [-0.85, 4.6, 13.53], [-9.33, 5.48, 13.53], [-10.49, 8.0, 14.14], [0.31, 2.08, 14.14], [-2.32, 5.04, 15.0], [1.62, 2.52, 15.0], [1.47, 3.89, 15.86], [-11.65, 6.2, 15.86], [-8.88, 6.2, 16.47], [-1.3, 3.89, 16.47], [-10.64, 5.04, 17.34], [-1.16, 2.52, 17.34], [-10.33, 7.12, 18.2], [0.15, 2.96, 18.2], [-12.11, 5.48, 18.81], [1.93, 4.6, 18.81], [1.62, 2.52, 19.67], [-2.32, 5.04, 19.67], [-0.14, 1.36, 20.56], [-10.04, 8.73, 20.56], [0.61, 3.67, 21.18], [-10.78, 6.41, 21.18], [-1.16, 2.52, 22.0], [0.46, 5.04, 22.02], [-0.87, 4.62, 22.87], [-9.34, 5.48, 22.9], [-10.46, 7.94, 23.55], [0.26, 2.16, 23.56], [-0.01, 0.0, 24.29], [-11.8, 7.56, 24.44], [1.65, 3.94, 25.25], [-11.81, 6.11, 25.19], [-1.35, 1.09, 7.06], [-6.5, 3.94, 7.04], [-5.09, 5.04, 8.09], [-3.47, 7.56, 7.85], [-2.51, 2.24, 8.79], [-5.36, 2.82, 8.8], [-0.99, 5.46, 9.49], [-3.65, 4.63, 9.5], [-3.93, 2.52, 10.32], [-7.87, 5.04, 10.34], [-2.45, 6.4, 11.2], [-2.18, 3.68, 11.2], [-4.95, 3.68, 11.8], [-2.91, 1.36, 11.8], [-3.47, 7.56, 12.66], [-5.09, 5.04, 12.66], [-6.39, 4.6, 13.53], [1.76, 5.48, 13.53], [-2.63, 2.96, 14.14], [-5.24, 2.08, 14.14], [-7.86, 5.04, 15.0], [-3.93, 2.52, 15.0], [-4.08, 3.89, 15.86], [-0.55, 6.2, 15.86], [-1.01, 1.15, 16.47], [-6.85, 3.89, 16.47], [0.46, 5.04, 17.34], [-6.71, 2.52, 17.34], [-2.46, 2.08, 18.2], [-5.4, 2.96, 18.2], [-1.01, 5.48, 18.81], [-3.62, 4.6, 18.81], [-3.93, 2.52, 19.67], [-7.86, 5.04, 19.67], [-2.45, 6.4, 20.56], [-2.18, 3.68, 20.55], [-4.94, 3.67, 21.17], [-2.91, 1.36, 21.17], [-6.71, 2.52, 21.99], [-5.09, 5.04, 22.01], [-6.42, 4.62, 22.86], [1.76, 5.47, 22.89], [-2.59, 2.89, 23.53], [-5.29, 2.16, 23.55], [-2.32, 5.05, 24.27], [-3.93, 2.51, 24.42], [-3.89, 3.93, 25.23], [-0.72, 6.11, 25.19], [2.6, 4.86, 37.76], [-10.44, 7.89, 35.71], [2.6, 4.87, 33.63], [-10.44, 7.88, 31.57], [2.57, 4.84, 29.49], [-10.38, 7.85, 27.5], [0.98, 2.34, 37.76], [-12.06, 5.36, 35.71], [0.99, 2.35, 33.63], [-12.07, 5.37, 31.58], [0.97, 2.3, 29.49], [-12.15, 5.28, 27.45], [-2.99, 1.33, 37.76], [0.61, 4.36, 35.71], [-2.99, 1.34, 33.63], [0.61, 4.36, 31.55], [-3.01, 1.31, 29.46], [0.53, 4.27, 27.45], [-1.38, 3.85, 37.76], [-1.01, 1.84, 35.71], [-1.37, 3.86, 33.63], [-1.01, 1.83, 31.56], [-1.36, 3.84, 29.5], [-1.04, 1.77, 27.39], [-5.35, 2.84, 37.76], [-1.75, 5.87, 35.71], [-5.35, 2.85, 33.63], [-1.75, 5.88, 31.57], [-5.35, 2.85, 29.49], [-1.84, 5.82, 27.41], [-3.74, 5.37, 37.76], [-3.37, 3.35, 35.71], [-3.73, 5.37, 33.63], [-3.35, 3.35, 31.55], [-3.73, 5.38, 29.49], [-3.32, 3.34, 27.52], [-7.71, 4.36, 37.76], [-4.11, 7.38, 35.71], [-7.71, 4.36, 33.63], [-4.1, 7.39, 31.57], [-7.73, 4.34, 29.51], [-4.1, 7.4, 27.42], [-6.09, 6.88, 37.76], [-5.72, 4.86, 35.71], [-6.09, 6.88, 33.63], [-5.71, 4.87, 31.56], [-6.11, 6.85, 29.49], [-5.77, 4.82, 27.47], [-10.07, 5.87, 37.76], [-9.7, 3.85, 35.71], [-10.07, 5.87, 33.63], [-9.7, 3.85, 31.57], [-10.09, 5.84, 29.5], [-9.78, 3.78, 27.52], [-8.45, 8.39, 37.76], [-8.08, 6.37, 35.71], [-8.45, 8.4, 33.63], [-8.09, 6.37, 31.57], [-8.45, 8.38, 29.53], [-8.15, 6.28, 27.4]], "relaxed_positions_A": [[-3.67, 6.14, 7.06], [-8.81, 8.98, 7.04], [-10.64, 5.04, 8.09], [-9.02, 7.56, 7.85], [-4.83, 7.28, 8.79], [-7.68, 7.86, 8.8], [-6.54, 5.46, 9.49], [-9.19, 4.63, 9.5], [-6.25, 7.56, 10.32], [-0.0, 0.0, 10.34], [-8.0, 6.4, 11.2], [-7.72, 3.68, 11.2], [-7.27, 8.72, 11.8], [-5.23, 6.41, 11.8], [-9.02, 7.56, 12.66], [-10.64, 5.04, 12.66], [-11.94, 4.6, 13.53], [-3.79, 5.48, 13.53], [-4.94, 8.0, 14.14], [-7.55, 7.12, 14.14], [-13.41, 5.04, 15.0], [-6.25, 7.56, 15.0], [-9.63, 3.89, 15.86], [-6.1, 6.2, 15.86], [-3.33, 6.2, 16.47], [-9.17, 8.93, 16.47], [-5.09, 5.04, 17.34], [-9.02, 7.56, 17.34], [-4.78, 7.12, 18.2], [-7.72, 8.0, 18.2], [-6.56, 5.48, 18.81], [-9.17, 4.6, 18.81], [-6.25, 7.56, 19.67], [-13.41, 5.04, 19.67], [-8.01, 6.41, 20.54], [-7.72, 3.67, 20.52], [-7.25, 8.72, 21.16], [-5.24, 6.4, 21.14], [-9.02, 7.57, 22.01], [-10.64, 5.04, 22.02], [-11.98, 4.61, 22.85], [-3.78, 5.48, 22.87], [-4.91, 7.95, 23.49], [-7.61, 7.2, 23.55], [-7.86, 5.05, 24.3], [-6.23, 7.54, 24.4], [-9.42, 3.91, 25.2], [-6.21, 6.08, 25.12], [-9.22, 6.14, 7.06], [-0.95, 3.94, 7.04], [0.46, 5.04, 8.09], [-1.16, 2.52, 7.85], [-10.37, 7.28, 8.79], [0.18, 2.82, 8.8], [-12.09, 5.46, 9.49], [1.9, 4.63, 9.5], [1.62, 2.52, 10.32], [-2.32, 5.04, 10.34], [-0.14, 1.36, 11.2], [-10.04, 8.72, 11.2], [0.6, 3.68, 11.8], [-10.78, 6.41, 11.8], [-1.16, 2.52, 12.66], [0.46, 5.04, 12.66], [-0.85, 4.6, 13.53], [-9.33, 5.48, 13.53], [-10.49, 8.0, 14.14], [0.31, 2.08, 14.14], [-2.32, 5.04, 15.0], [1.62, 2.52, 15.0], [1.47, 3.89, 15.86], [-11.65, 6.2, 15.86], [-8.88, 6.2, 16.47], [-1.3, 3.89, 16.47], [-10.64, 5.04, 17.34], [-1.16, 2.52, 17.34], [-10.33, 7.12, 18.2], [0.15, 2.96, 18.2], [-12.11, 5.48, 18.81], [1.93, 4.6, 18.81], [1.62, 2.52, 19.67], [-2.32, 5.04, 19.67], [-0.14, 1.36, 20.54], [-10.03, 8.72, 20.53], [0.62, 3.67, 21.16], [-10.79, 6.41, 21.15], [-1.16, 2.52, 22.0], [0.46, 5.04, 22.01], [-0.88, 4.61, 22.84], [-9.33, 5.49, 22.88], [-10.46, 7.95, 23.51], [0.25, 2.17, 23.54], [-0.01, 0.01, 24.29], [-11.79, 7.56, 24.42], [1.66, 3.94, 25.22], [-11.8, 6.1, 25.14], [-1.35, 1.09, 7.06], [-6.5, 3.94, 7.04], [-5.09, 5.04, 8.09], [-3.47, 7.56, 7.85], [-2.51, 2.24, 8.79], [-5.36, 2.82, 8.8], [-0.99, 5.46, 9.49], [-3.65, 4.63, 9.5], [-3.93, 2.52, 10.32], [-7.87, 5.04, 10.34], [-2.45, 6.4, 11.2], [-2.18, 3.68, 11.2], [-4.95, 3.68, 11.8], [-2.91, 1.36, 11.8], [-3.47, 7.56, 12.66], [-5.09, 5.04, 12.66], [-6.39, 4.6, 13.53], [1.76, 5.48, 13.53], [-2.63, 2.96, 14.14], [-5.24, 2.08, 14.14], [-7.86, 5.04, 15.0], [-3.93, 2.52, 15.0], [-4.08, 3.89, 15.86], [-0.55, 6.2, 15.86], [-1.01, 1.15, 16.47], [-6.85, 3.89, 16.47], [0.46, 5.04, 17.34], [-6.71, 2.52, 17.34], [-2.46, 2.08, 18.2], [-5.4, 2.96, 18.2], [-1.01, 5.48, 18.81], [-3.62, 4.6, 18.81], [-3.93, 2.52, 19.67], [-7.86, 5.04, 19.67], [-2.46, 6.41, 20.54], [-2.17, 3.67, 20.53], [-4.93, 3.68, 21.15], [-2.92, 1.36, 21.14], [-6.71, 2.53, 22.0], [-5.1, 5.04, 22.01], [-6.43, 4.61, 22.83], [1.77, 5.48, 22.87], [-2.6, 2.9, 23.49], [-5.3, 2.17, 23.53], [-2.32, 5.04, 24.28], [-3.93, 2.51, 24.4], [-3.88, 3.93, 25.2], [-0.7, 6.09, 25.13], [2.58, 4.82, 37.74], [-10.46, 7.85, 35.69], [2.58, 4.83, 33.62], [-10.46, 7.85, 31.55], [2.56, 4.82, 29.5], [-10.39, 7.84, 27.52], [0.97, 2.3, 37.74], [-12.08, 5.33, 35.69], [0.97, 2.31, 33.62], [-12.09, 5.33, 31.57], [0.96, 2.28, 29.48], [-12.17, 5.26, 27.46], [-3.01, 1.29, 37.74], [0.59, 4.32, 35.69], [-3.01, 1.3, 33.62], [0.6, 4.32, 31.55], [-3.02, 1.28, 29.46], [0.53, 4.27, 27.49], [-1.39, 3.81, 37.74], [-1.02, 1.8, 35.69], [-1.39, 3.82, 33.62], [-1.02, 1.8, 31.56], [-1.38, 3.81, 29.51], [-1.05, 1.77, 27.35], [-5.37, 2.81, 37.74], [-1.77, 5.83, 35.69], [-5.37, 2.81, 33.62], [-1.76, 5.84, 31.56], [-5.36, 2.81, 29.5], [-1.84, 5.8, 27.42], [-3.75, 5.33, 37.74], [-3.38, 3.31, 35.69], [-3.75, 5.33, 33.62], [-3.37, 3.32, 31.55], [-3.76, 5.36, 29.5], [-3.33, 3.33, 27.55], [-7.73, 4.32, 37.74], [-4.13, 7.34, 35.69], [-7.73, 4.32, 33.62], [-4.12, 7.35, 31.56], [-7.74, 4.32, 29.52], [-4.1, 7.37, 27.43], [-6.11, 6.84, 37.74], [-5.74, 4.82, 35.69], [-6.11, 6.84, 33.62], [-5.74, 4.83, 31.55], [-6.13, 6.82, 29.48], [-5.8, 4.78, 27.49], [-10.09, 5.83, 37.74], [-9.72, 3.81, 35.69], [-10.08, 5.84, 33.62], [-9.71, 3.81, 31.56], [-10.11, 5.82, 29.5], [-9.77, 3.79, 27.54], [-8.47, 8.35, 37.74], [-8.1, 6.33, 35.69], [-8.47, 8.36, 33.62], [-8.1, 6.34, 31.56], [-8.46, 8.34, 29.53], [-8.17, 6.27, 27.35]], "largest_force_eV_per_A": 0.064}, "notes_on_the_results": {"known_limit": "Against measurements of liquid metals on crystals with a gap, this method's works of separation did worse than predicting no change. They are those of ideal, clean faces, and can be many times the measured ones, above all on diamond, SiC and nitrides. "}, "run_times": ["structure search with the learned potential PET-MAD and D3 (204 atoms): 674 s on 16 vCPUs (AMD EPYC).", "r²SCAN+rVV10 potentials and edges of a bulk crystal in our DFT code (12 atoms): 5 s on 16 vCPUs (AMD EPYC).", "HSE06 band edges of a bulk crystal in our DFT code (12 atoms): 9 s on 16 vCPUs (AMD EPYC).", "r²SCAN+rVV10 relaxation of a slab in our DFT code, 3 runs (60 to 204 atoms): 162 to 1,968 s each on 16 vCPUs (AMD EPYC, Intel Xeon).", "r²SCAN+rVV10 single point of a slab in our DFT code, 3 runs (60 to 204 atoms): 45 to 448 s each on 16 vCPUs (AMD EPYC)."]}